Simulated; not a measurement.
{"material": "F-43m ZnSe(100) on R-3m LiCoO₂(10-14)", "family": "junctions of semiconductors and insulators", "design": {"substrate": "LiCoO2", "film": "ZnSe", "fit": 1}, "method": "One abrupt interface between two stoichiometric slabs in vacuum, at 0 K, with the film strained to the substrate. Indices are on the axes of each space group's standard setting. Each crystal was relaxed beforehand in r²SCAN+rVV10 in VASP. The learned potential PET-MAD ranked its faces and endings, and with D3 chose the arrangement, and but for magnetic metals and some other magnets set the film's thinning and inner displacements and each slab's far face, which DFT holds as they are. r²SCAN+rVV10 in our DFT code (PAW, 480 eV, dipole correction) relaxed up to 6 Å on each side of the interface, and the same atoms of each slab alone, for up to three pairs of endings. The values are those of the pair with the highest work of separation less the cost of its two cuts, which is the potential's less what the bare slabs gain in DFT. Band edges are those of the unstrained bulk crystals in HSE06, plus any spin–orbit shift from r²SCAN in VASP, lined up by the atoms' potentials in each slab's middle, and followed to the interface along any field there.", "check_against_measurements": {"summary": "The valence offsets were compared with published measurements on 103 pairs, whatever face was measured, and the conduction offsets on 40, many of them derived from measured gaps. They were 0.91 and 0.93 eV off (root mean square). Half of the valence offsets were within 0.38 eV, but 19 missed by over 1 eV, and the worst by 3.9 eV. Sorted afterwards, those with a face that is said to be made neutral by a partly filled plane, or with a warning of a field, did no better than predicting no change, and those with a gap of over 6 eV were about 1.2 eV off. The work and the dipole are unchecked. About a fifth of the library was added after this comparison: most of its magnets, ordered alloys and semimetals, every crystal of over 24 atoms, and those with Pr, Nd or a noble gas.", "properties": {"valence offset": {"bar": "missed, with a mean error in a change of 0.92 eV, against a bar of 0.35 and 1.76 for predicting no change", "least_change_taken_as_resolved": "0.95 eV"}, "conduction offset": {"bar": "missed, with a mean error in a change of 0.70 eV, against a bar of 0.35 and 1.42 for predicting no change", "least_change_taken_as_resolved": "0.95 eV"}}}, "known_limit": "Our DFT code often warns that a k-mesh, which is shifted off Γ, lacks the crystal's symmetry. For 107 bulk crystals with that warning, the HSE06 gaps were within 0.1 eV of VASP's. Its effect on the slabs is untested.", "warnings": ["LiCoO₂ is taken to have no magnetic order, and so has no spin here, whether or not r²SCAN would give it a moment.", "Nothing tests how far the two crystals would react in time, or whether this interface could be grown. Other faces, endings or oxygen contents can give very different values."], "caution": "Some of these results are doubtful; see the notes after them.", "substrate": {"formula": "LiCoO2", "space_group": "R-3m", "lattice_lengths_A": [2.803, 2.803, 13.86], "face": "(10-14)", "cells_in_the_ending": 1, "outer_planes_before_relaxing": "LiCoO₂, LiCoO₂ at 2.1 Å", "on_the_relaxed_bare_face": "each element's outermost atom lies at a depth of 0.0 Å for O, 0.0 Å for Li and 0.1 Å for Co", "hse06_gap_eV": 4.25, "r2scan_rvv10_gap_without_spin_orbit_coupling_eV": 1.92, "spin_orbit_coupling_included": false, "bare_ionisation_energy_eV": 6.38, "bare_electron_affinity_eV": 2.13}, "film": {"formula": "ZnSe", "space_group": "F-43m", "lattice_lengths_A": [5.645, 5.645, 5.645], "face": "(100)", "cells_in_the_ending": 2, "outer_planes_before_relaxing": "Zn, Se₂ at 1.4 Å, Zn₂ at 2.8 Å", "on_the_relaxed_bare_face": "each element's outermost atom lies at a depth of 0.0 Å for Zn and 0.1 Å for Se", "note": "The lattice lengths are the unstrained crystal's, and the bare levels the strained film's.", "hse06_gap_eV": 2.34, "r2scan_rvv10_gap_without_spin_orbit_coupling_eV": 1.87, "spin_orbit_coupling_included": true, "bare_ionisation_energy_eV": 5.84, "bare_electron_affinity_eV": 3.5}, "fit": "2 cells of ZnSe(100) on 2 of LiCoO₂(10-14), with [001] along [1-210], in 31.6 Å² and 100 atoms; the film is strained by −0.1% and −0.7% in the plane and +0.5% along its normal", "values": {"valence_offset_eV": 1.29, "conduction_offset_eV": -0.62, "work_of_separation_J_per_m2": 0.91, "shortest_distance_across_A": 1.98, "interface_dipole_eV": 0.75, "alignment": "straddling (type I), with the lower conduction edge in ZnSe and the higher valence edge in ZnSe"}, "standard_errors": {}, "definitions": {"valence_offset_eV": "The film's valence edge less the substrate's.", "conduction_offset_eV": "The film's conduction edge less the substrate's.", "work_of_separation_J_per_m2": "The energy to part the interface into two relaxed slabs, with the film still strained.", "shortest_distance_across_A": "The shortest distance between an atom of the substrate and one of the film.", "interface_dipole_eV": "How far joining raises the film's levels against the substrate's, from where a common vacuum level puts them."}, "search": ["the learned potential PET-MAD, with D3's dispersion, relaxed 32 placings of 2 pairs of endings, and has a work of separation of 0.93 J/m² for this one", "LiCoO₂ ends, before relaxing and in one cell of its face, in LiCoO₂, LiCoO₂ at 2.1 Å", "ZnSe(100) is made neutral by a partly filled outer plane, and ends, before relaxing and in 2 cells of its face, in Zn, Se₂ at 1.4 Å, Zn₂ at 2.8 Å"], "other_endings": ["in the same DFT with ZnSe ending in Se, Zn₂ at 1.4 Å, Se₂ at 2.8 Å, which ranks 0.84 J/m² behind: valence offset −0.86 eV, conduction offset −2.77 eV, dipole −0.01 eV and work of separation 0.36 J/m², with a bare ionisation energy of 7.23 eV for ZnSe and Se–Co nearest across (its joined cell's furthest atom, of Se, moved 0.60 Å; less sure, for a field in a slab and charge in r²SCAN's own bands)"], "bonding": "shortest distance across 1.98 Å (Zn–O, the film's atom first); contacts within 1.17 times their covalent radii and 0.7 Å of both atoms' shortest: Zn–O 3.2 per nm² at 1.98 Å, Se–Co 3.2 per nm² at 2.59 Å, Se–Li 3.2 per nm² at 2.75 Å", "structure": {"cell_A": [[5.606, 0.0, 0.0], [0.0, 5.641, 0.0], [0.0, 0.0, 50.4]], "symbols": "O Li Co O O Li Co O O Li Co O O Li Co O O Li Co O O Li Co O O Li Co O O Li Co O O Li Co O O Li Co O O Li Co O O Li Co O O Li Co O O Li Co O O Li Co O O Li Co O O Li Co O O Li Co O Zn Se Se Zn Zn Se Se Zn Zn Se Se Zn Zn Se Se Zn Zn Se Se Zn Zn Se Se Zn Zn Se Se Zn", "substrate_atoms": 72, "positions_from_the_learned_potential_A": [[1.4, 1.71, 7.25], [0.0, 0.21, 7.25], [0.0, 2.95, 7.35], [1.4, 4.27, 7.37], [0.0, 3.08, 9.18], [1.4, 1.5, 9.26], [1.4, 4.37, 9.29], [2.8, 0.01, 9.38], [1.4, 4.44, 11.21], [0.0, 2.92, 11.29], [0.0, 0.1, 11.29], [1.4, 1.4, 11.37], [0.0, 0.2, 13.2], [1.4, 4.32, 13.28], [1.4, 1.5, 13.28], [2.8, 2.8, 13.35], [1.4, 1.59, 15.19], [0.0, 0.07, 15.27], [0.0, 2.89, 15.27], [1.4, 4.19, 15.34], [0.0, 2.98, 17.18], [1.4, 1.46, 17.25], [1.4, 4.28, 17.25], [2.8, 5.58, 17.33], [1.4, 4.37, 19.16], [5.6, 2.84, 19.23], [0.0, 0.03, 19.24], [1.4, 1.33, 19.31], [0.0, 0.12, 21.15], [1.38, 4.23, 21.29], [1.4, 1.42, 21.23], [2.82, 2.69, 21.34], [1.4, 1.48, 23.12], [0.07, 5.57, 23.18], [0.02, 2.76, 23.3], [1.41, 4.05, 23.26], [4.21, 1.71, 7.25], [2.8, 0.21, 7.25], [2.8, 2.95, 7.35], [4.21, 4.27, 7.37], [2.8, 3.08, 9.18], [4.2, 1.5, 9.26], [4.2, 4.37, 9.29], [0.0, 0.01, 9.38], [4.2, 4.44, 11.21], [2.8, 2.92, 11.29], [2.8, 0.1, 11.29], [4.2, 1.4, 11.37], [2.8, 0.2, 13.2], [4.2, 4.32, 13.28], [4.2, 1.5, 13.28], [5.61, 2.8, 13.35], [4.2, 1.59, 15.19], [2.8, 0.07, 15.27], [2.8, 2.89, 15.27], [4.2, 4.19, 15.34], [2.8, 2.98, 17.18], [4.2, 1.46, 17.25], [4.2, 4.28, 17.25], [5.61, 5.58, 17.33], [4.21, 4.37, 19.17], [2.8, 2.84, 19.21], [2.8, 0.03, 19.24], [4.21, 1.33, 19.32], [2.8, 0.12, 21.15], [4.21, 4.24, 21.3], [4.21, 1.41, 21.25], [5.6, 2.71, 21.39], [4.2, 1.47, 23.16], [2.72, 5.61, 23.28], [2.78, 2.78, 23.18], [4.2, 4.08, 23.35], [1.37, 4.24, 43.15], [2.95, 0.18, 43.03], [5.4, 2.65, 43.03], [1.36, 1.41, 41.56], [4.17, 4.23, 41.56], [2.76, 2.83, 40.13], [5.58, 5.63, 40.12], [1.37, 4.23, 38.71], [4.17, 1.41, 38.71], [2.77, 0.0, 37.29], [5.57, 2.82, 37.29], [1.37, 1.41, 35.87], [4.17, 4.23, 35.87], [2.77, 2.82, 34.45], [5.57, 0.0, 34.45], [1.37, 4.23, 33.03], [4.17, 1.41, 33.03], [2.77, 0.0, 31.61], [5.57, 2.82, 31.61], [1.37, 1.41, 30.19], [4.17, 4.24, 30.21], [2.79, 2.83, 28.78], [5.57, 5.62, 28.79], [1.39, 4.23, 27.35], [4.18, 1.39, 27.37], [2.59, 0.2, 26.0], [0.1, 2.68, 25.89], [4.12, 4.28, 25.31]], "relaxed_positions_A": [[1.4, 1.71, 7.25], [0.0, 0.21, 7.25], [0.0, 2.95, 7.35], [1.4, 4.27, 7.37], [0.0, 3.08, 9.18], [1.4, 1.5, 9.26], [1.4, 4.37, 9.29], [2.8, 0.01, 9.38], [1.4, 4.44, 11.21], [0.0, 2.92, 11.29], [0.0, 0.1, 11.29], [1.4, 1.4, 11.37], [0.0, 0.2, 13.2], [1.4, 4.32, 13.28], [1.4, 1.5, 13.28], [2.8, 2.8, 13.35], [1.4, 1.59, 15.19], [0.0, 0.07, 15.27], [0.0, 2.89, 15.27], [1.4, 4.19, 15.34], [0.0, 2.98, 17.18], [1.4, 1.46, 17.25], [1.4, 4.28, 17.25], [2.8, 5.58, 17.33], [1.4, 4.37, 19.16], [5.6, 2.85, 19.24], [-0.0, 0.03, 19.24], [1.4, 1.33, 19.31], [0.0, 0.13, 21.15], [1.39, 4.24, 21.27], [1.4, 1.42, 21.23], [2.82, 2.7, 21.35], [1.4, 1.49, 23.11], [0.06, 5.58, 23.17], [0.02, 2.76, 23.3], [1.42, 4.04, 23.26], [4.21, 1.71, 7.25], [2.8, 0.21, 7.25], [2.8, 2.95, 7.35], [4.21, 4.27, 7.37], [2.8, 3.08, 9.18], [4.2, 1.5, 9.26], [4.2, 4.37, 9.29], [0.0, 0.01, 9.38], [4.2, 4.44, 11.21], [2.8, 2.92, 11.29], [2.8, 0.1, 11.29], [4.2, 1.4, 11.37], [2.8, 0.2, 13.2], [4.2, 4.32, 13.28], [4.2, 1.5, 13.28], [5.61, 2.8, 13.35], [4.2, 1.59, 15.19], [2.8, 0.07, 15.27], [2.8, 2.89, 15.27], [4.2, 4.19, 15.34], [2.8, 2.98, 17.18], [4.2, 1.46, 17.25], [4.2, 4.28, 17.25], [5.61, 5.58, 17.33], [4.2, 4.37, 19.17], [2.81, 2.85, 19.21], [2.8, 0.03, 19.24], [4.21, 1.33, 19.32], [2.8, 0.12, 21.14], [4.21, 4.25, 21.28], [4.21, 1.42, 21.25], [5.6, 2.71, 21.37], [4.2, 1.47, 23.15], [2.74, 5.61, 23.26], [2.77, 2.78, 23.18], [4.19, 4.07, 23.35], [1.37, 4.25, 43.16], [2.95, 0.19, 43.04], [5.4, 2.66, 43.04], [1.36, 1.42, 41.57], [4.17, 4.24, 41.57], [2.76, 2.84, 40.14], [5.58, 5.64, 40.13], [1.37, 4.24, 38.72], [4.17, 1.42, 38.72], [2.77, 0.01, 37.3], [5.57, 2.83, 37.3], [1.37, 1.42, 35.88], [4.17, 4.24, 35.88], [2.77, 2.83, 34.46], [5.57, 0.01, 34.46], [1.37, 4.24, 33.04], [4.17, 1.42, 33.04], [2.77, 0.01, 31.62], [5.57, 2.83, 31.62], [1.37, 1.42, 30.2], [4.17, 4.25, 30.22], [2.78, 2.84, 28.79], [5.57, 5.63, 28.8], [1.39, 4.25, 27.36], [4.17, 1.4, 27.38], [2.58, 0.22, 26.0], [0.1, 2.69, 25.88], [4.11, 4.29, 25.32]], "largest_force_eV_per_A": 0.031}, "notes_on_the_results": {"warnings": ["ZnSe's bare levels, and so the dipole, are those of its partly filled plane, and may be far from a real surface's. So may the line-up, where the crystals hardly bond.", "Alone, the slab of ZnSe has rearranged, moving an atom of Zn by 1.2 Å, much as in the joined cell. Its bare levels are that slab's, and the work is measured against it."]}, "run_times": ["structure search with the learned potential PET-MAD and D3 (100 atoms): 140 s on 16 vCPUs (AMD EPYC).", "r²SCAN+rVV10 potentials and edges of a bulk crystal in our DFT code, 2 runs (2 to 4 atoms): 5 to 6 s each on 16 vCPUs (AMD EPYC, Intel Xeon).", "HSE06 band edges of a bulk crystal in our DFT code, 2 runs (2 to 4 atoms): 6 s each on 16 vCPUs (AMD EPYC).", "r²SCAN+rVV10 relaxation of a slab in our DFT code, 5 runs (28 to 100 atoms): 33 to 337 s each on 16 vCPUs (AMD EPYC, Intel Xeon).", "r²SCAN+rVV10 single point of a slab in our DFT code, 5 runs (28 to 100 atoms): 25 to 105 s each on 16 vCPUs (AMD EPYC, Intel Xeon)."]}